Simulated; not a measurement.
{"series": "Thermal ALD on Mo(110) from Mo(PF3)6", "what_changes": "the co-reactant", "about": "These values are gathered from the members' own records, and the series may have further members that aren't given here. A pair of members is compared in the methods that have both. The methods disagree on it if two put it in opposite orders, each by more than any stated margin, and it's otherwise too close to tell if one is within that margin. Signs are counted likewise. A percentage is null where the mean size is within the margin. Agreement between methods doesn't show that they're right.", "quantities": [{"quantity": "the width of the film's window of self-limited growth up to 400 °C, in K (25 for each temperature in it)", "methods_and_checks": ["Our own mean-field simulations of thermal ALD on one face of the film, every 25 °C from 50 to 650 °C, with rate constants from plane-wave DFT: rev-vdW-DF2's structures and vibrations, and each functional's single points. Doses are 10 Pa of the precursor for 2 s and 100 Pa of each co-reactant for 10 s. optB88-vdW is close kin to rev-vdW-DF2, and RPBE has no dispersion, which can give a molecule a false barrier to landing. The model has only the film's own surface and buries free carbon only where a quantity says so, so it can miss the decomposition that ends a real window. It assumes that by-products never return, so that an uphill cycle can run, that a dose of Si or B limits itself, and that just one layer of a compound film can react in a cycle, and mixes freely. It also assumes that H and a co-reactant's own species don't crowd the precursor's, though in DFT's layers they do. Many windows rest on that, so a note gives rev-vdW-DF2's value with shared crowding where it differs. Each cycle has its own list of steps, whose choice can change a carbon-bearing precursor's growth hundreds of times, and decide whether there is any. A full layer can jam, since a step's products need their whole size in it, which can give a false lack of growth. Growth can be very sensitive to those sizes: making one residue 7% smaller cut one cycle's a hundredfold, and giving fragments that differ only in H their own sizes, in place of one, moved some onsets by over 200 K, in several functionals alike. Growth counts as the film's where it's near its composition, the precursor doesn't go on depositing with its residues, and no one foreign solid stays favoured, with over one atom a nm² of its foreign elements on the face, through all the doses (in unlimited growth, the precursor's) of the last cycle, or of most of the last ones where they swing. One usually is after some dose, so a real film may be impure. Growth doesn't count as self-limited where a longer dose of the precursor, or of a co-reactant with Al or Zn, was found to raise the deposit steeply, to several layers. All four functionals put every checked deposition from a halide, a carbonyl or RuO4 too far uphill, by about half of its enthalpy's mean size, so a lack of growth, or etching, may be false even where they agree. This model missed our pass mark against published processes (70% of each outcome right, and temperatures within 50 K, better than guessing their median and 75% in order). So did an earlier version, whose cases guided its changes. It ran at its own doses, on flat faces, and is fitted to no case, but wasn't built blind to any. Growth counted, self-limited or not, at any temperature that the paper tried, unless one foreign solid stayed favoured. The figures are rev-vdW-DF2's. Its new cases are too few for a pass. Of 6 processes that grew the metal, it grew it in 3, but all of those are just old cases with one more dose. In 6 that grew an oxide or a nitride, it grew no metal, but nothing else either. For 7 precursors, its temperatures of decomposition were a mean 219 K from the published ones (42% of the absolute temperature; +162 K with its sign), or 120 K (23%; +40 K) if their carbon can become graphite, against 85 K for guessing their median. Many of the published ones are only upper bounds, and one is disputed. On the old cases, which are no test of the changes, it grew the metal in 19 of the 24 that did (RPBE in 4, and rev-vdW-DF2 in 2 if every adsorbate crowds every other), and wrongly in 3 of the 11 that didn't. It was off by 78 K (16%; +58 K) in 18 lowest reported temperatures of growth, against 47 K for guessing, and by 267 K (50%; +255 K) in 8 of decomposition, or 126 K (24%; +37 K) with graphite, against 86 K. Temperatures outside 50 to 650 °C count as those ends, and without graphite 9 of the 15 precursors didn't decompose below 650 °C. Most of the processes that grew the metal burn the ligands of Ru, Rh or Ir, and none confirms the model's growth from a chloride, or of a silicide or an aluminide. The model also missed our pass mark on published processes for Co, Cu, Ni, Pt, W and four nitrides, with no silicide or aluminide among them. They were listed beforehand, but the model was then changed after runs on closely related cycles, and a few weren't calculated. In rev-vdW-DF2 it grew the metal in 13 of 15 that did (7 if every adsorbate crowds every other, and 4 in RPBE), though two of those were only a Cu precursor's own decomposition. The count stayed at 13 until more of nitrogen's steps were added, which made it 14, but that came after these results had been seen, so the gain is no test. It grew the metal in just 2 of 12 more that had been set aside as poorer tests. It grew a conducting nitride in 2 of 10 that did, and only from 450 °C. Of 28 that gave an oxide, another nitride or nothing, it wrongly grew the conductor in 11 (4 with that crowding), and nothing in 14. With O₂ or O₃ as the only co-reactant, all 12 processes of Co, Cu, Ni and W really gave oxides, but it gave the metal in 7. It was off by a mean 122 K (23% of the absolute temperature; +89 K with its sign) in 11 lowest reported temperatures of growth, most of all on the nitrides, against 79 K for guessing their median. In 11 temperatures of decomposition, many only bounds and none on Cu or Ni, it was off by 264 K (51%; +264 K), or 135 K (26%; +84 K) with graphite, against 66 K. Those figures count as 650 °C the 2 that didn't grow below that, and the 7 that didn't decompose (1 with graphite)."], "members": [{"member": "(CH3)2NNH2", "note": "Near or below the simulated amounts of C*, DFT's layers rebuild the face or react, so their saturation is unsure, and a real face may go on reacting.", "rev-vdW-DF2": 0.0, "r²SCAN+rVV10": 0.0, "optB88-vdW": 0.0, "RPBE": 0.0}, {"member": "(CH3)3CNH2", "rev-vdW-DF2": 0.0, "r²SCAN+rVV10": 0.0, "optB88-vdW": 0.0, "RPBE": 0.0}, {"member": "CH3CH(CH3)OH", "rev-vdW-DF2": 0.0, "r²SCAN+rVV10": 0.0, "optB88-vdW": 0.0, "RPBE": 0.0}, {"member": "CH3CH2I and then H2", "rev-vdW-DF2": 0.0, "r²SCAN+rVV10": 0.0, "optB88-vdW": 0.0, "RPBE": 0.0}, {"member": "CH3CH2OH", "rev-vdW-DF2": 0.0, "r²SCAN+rVV10": 0.0, "optB88-vdW": 0.0, "RPBE": 0.0}, {"member": "CH3OH", "note": "Near or below the simulated amounts of O*, DFT's layers rebuild the face or react, so their saturation is unsure, and a real face may go on reacting.", "rev-vdW-DF2": 0.0, "r²SCAN+rVV10": 0.0, "optB88-vdW": 0.0, "RPBE": 0.0}, {"member": "H2", "rev-vdW-DF2": 0.0, "r²SCAN+rVV10": 0.0, "optB88-vdW": 0.0, "RPBE": 0.0}, {"member": "H2O", "note": "Near or below the simulated amounts of O*, DFT's layers rebuild the face or react, so their saturation is unsure, and a real face may go on reacting.", "rev-vdW-DF2": 0.0, "r²SCAN+rVV10": 0.0, "optB88-vdW": 0.0, "RPBE": 0.0}, {"member": "H2O2", "note": "Near or below the simulated amounts of O*, DFT's layers rebuild the face or react, so their saturation is unsure, and a real face may go on reacting.", "rev-vdW-DF2": 0.0, "r²SCAN+rVV10": 0.0, "optB88-vdW": 0.0, "RPBE": 0.0}, {"member": "HCHO", "note": "In rev-vdW-DF2, r²SCAN+rVV10 and optB88-vdW the equations couldn't be integrated at some temperatures up to 400 °C, which count as giving no growth. Near or below the simulated amounts of O*, DFT's layers rebuild the face or react, so their saturation is unsure, and a real face may go on reacting.", "rev-vdW-DF2": 0.0, "r²SCAN+rVV10": 0.0, "optB88-vdW": 0.0, "RPBE": 0.0}, {"member": "HCOOH", "note": "Near or below the simulated amounts of O*, DFT's layers rebuild the face or react, so their saturation is unsure, and a real face may go on reacting.", "rev-vdW-DF2": 0.0, "r²SCAN+rVV10": 0.0, "optB88-vdW": 0.0, "RPBE": 0.0}, {"member": "HI and then H2", "rev-vdW-DF2": 0.0, "r²SCAN+rVV10": 0.0, "optB88-vdW": 0.0, "RPBE": 0.0}, {"member": "N2H4", "note": "Near or below the simulated amounts of NH* and N*, DFT's layers rebuild the face or react, so their saturation is unsure, and a real face may go on reacting.", "rev-vdW-DF2": 0.0, "r²SCAN+rVV10": 0.0, "optB88-vdW": 0.0, "RPBE": 0.0}, {"member": "N2O", "note": "Near or below the simulated amounts of O*, DFT's layers rebuild the face or react, so their saturation is unsure, and a real face may go on reacting.", "rev-vdW-DF2": 0.0, "r²SCAN+rVV10": 0.0, "optB88-vdW": 0.0, "RPBE": 0.0}, {"member": "NH3", "rev-vdW-DF2": 0.0, "r²SCAN+rVV10": 0.0, "optB88-vdW": 0.0, "RPBE": 0.0}, {"member": "NH3 and then H2", "rev-vdW-DF2": 0.0, "r²SCAN+rVV10": 0.0, "optB88-vdW": 0.0, "RPBE": 0.0}, {"member": "O2", "note": "Near or below the simulated amounts of O*, DFT's layers rebuild the face or react, so their saturation is unsure, and a real face may go on reacting.", "rev-vdW-DF2": 0.0, "r²SCAN+rVV10": 0.0, "optB88-vdW": 0.0, "RPBE": 0.0}, {"member": "O2 and then CH3OH", "note": "Near or below the simulated amounts of O*, DFT's layers rebuild the face or react, so their saturation is unsure, and a real face may go on reacting.", "rev-vdW-DF2": 0.0, "r²SCAN+rVV10": 0.0, "optB88-vdW": 0.0, "RPBE": 0.0}, {"member": "O2 and then H2", "note": "Near or below the simulated amounts of O*, DFT's layers rebuild the face or react, so their saturation is unsure, and a real face may go on reacting.", "rev-vdW-DF2": 0.0, "r²SCAN+rVV10": 0.0, "optB88-vdW": 0.0, "RPBE": 0.0}, {"member": "O2 and then NH3", "note": "Near or below the simulated amounts of O*, DFT's layers rebuild the face or react, so their saturation is unsure, and a real face may go on reacting.", "rev-vdW-DF2": 0.0, "r²SCAN+rVV10": 0.0, "optB88-vdW": 0.0, "RPBE": 0.0}, {"member": "O3", "note": "Near or below the simulated amounts of O*, DFT's layers rebuild the face or react, so their saturation is unsure, and a real face may go on reacting.", "rev-vdW-DF2": 0.0, "r²SCAN+rVV10": 0.0, "optB88-vdW": 0.0, "RPBE": 0.0}, {"member": "O3 and then H2", "note": "Near or below the simulated amounts of O*, DFT's layers rebuild the face or react, so their saturation is unsure, and a real face may go on reacting.", "rev-vdW-DF2": 0.0, "r²SCAN+rVV10": 0.0, "optB88-vdW": 0.0, "RPBE": 0.0}, {"member": "chd", "rev-vdW-DF2": 0.0, "r²SCAN+rVV10": 0.0, "optB88-vdW": 0.0, "RPBE": 0.0}], "agreement": {"margin": 25.0, "all methods but RPBE": {"on_each_member's_sign": {"agree": 0, "disagree": 0, "too_close_to_tell": 23}, "on_each_pair's_order": {"agree": 0, "disagree": 0, "too_close_to_tell": 253}}, "all methods": {"on_each_member's_sign": {"agree": 0, "disagree": 0, "too_close_to_tell": 23}, "on_each_pair's_order": {"agree": 0, "disagree": 0, "too_close_to_tell": 253}}, "r²SCAN+rVV10 against rev-vdW-DF2": {"on_each_member's_sign": {"agree": 0, "disagree": 0, "too_close_to_tell": 23}, "on_each_pair's_order": {"agree": 0, "disagree": 0, "too_close_to_tell": 253}, "mean_difference": 0.0, "mean_absolute_difference_as_percent_of_the_mean_size": null, "mean_absolute_difference_in_changes_between_members_as_percent_of_their_mean_size": null}, "optB88-vdW against rev-vdW-DF2": {"on_each_member's_sign": {"agree": 0, "disagree": 0, "too_close_to_tell": 23}, "on_each_pair's_order": {"agree": 0, "disagree": 0, "too_close_to_tell": 253}, "mean_difference": 0.0, "mean_absolute_difference_as_percent_of_the_mean_size": null, "mean_absolute_difference_in_changes_between_members_as_percent_of_their_mean_size": null}, "RPBE against rev-vdW-DF2": {"on_each_member's_sign": {"agree": 0, "disagree": 0, "too_close_to_tell": 23}, "on_each_pair's_order": {"agree": 0, "disagree": 0, "too_close_to_tell": 253}, "mean_difference": 0.0, "mean_absolute_difference_as_percent_of_the_mean_size": null, "mean_absolute_difference_in_changes_between_members_as_percent_of_their_mean_size": null}}}]}